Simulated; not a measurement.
{"material": "amorphous Ge₂₅Te₅₂.₅S₂₂.₅", "family": "chalcogenide glasses", "design": {"Ge": 25, "As": 0, "Sb": 0, "Si": 0, "Ga": 0, "chalcogens": {"Te": 70, "S": 30}}, "nominal_atomic_percent": {"Ge": 25, "Te": 52.5, "S": 22.5}, "method": "One small cell of this glass, which a learned potential quenched from the melt. r²SCAN-D3 in the DFT code relaxed the atoms without spin, in a cell whose volume the potential had set, and HSE06 was run on the result. A gap lies between a cell's highest filled and lowest empty levels at Γ. The gap without tail states leaves about four orbitals per hundred atoms out of each band. The formation energy is from the elements' crystals, with no correction. The quench is many orders of magnitude faster than any real melt's, and the glass has no hydrogen or pores, so a deposited film may be denser or lighter. This composition may crystallise or unmix when it is really melted. In tests r²SCAN-D3 lowered the potential's resting cells by 20 to 75 meV/atom, so the potential's structures are approximate.", "check_against_measurements": "None of these values has been checked against measurements.", "atoms_in_the_cell": {"Ge": 20, "S": 18, "Te": 42}, "shows_crystalline_order": false, "formation_energy_ev_per_atom": -0.062, "r2scan_gap_ev": 0.519, "r2scan_gap_without_tail_states_ev": 1.093, "hse06_gap_ev": 0.784, "hse06_gap_without_tail_states_ev": 1.463, "relaxation": {"converged": true, "steps": 14, "energy_change_ev": -2.365, "largest_force_left_ev_per_angstrom": 0.038}, "structure_from_the_learned_potential": {"cubic_cell_side_angstrom": 13.842, "positions_angstrom": {"Ge": [[5.747, 3.017, 1.043], [10.636, 13.313, 1.555], [3.85, 1.938, 3.512], [5.394, 6.272, 4.458], [4.022, 4.698, 1.605], [3.477, 0.416, 0.215], [7.287, 5.924, 1.929], [9.372, 13.822, 12.145], [8.26, 11.489, 4.038], [12.312, 11.114, 13.466], [13.051, 10.201, 7.355], [5.214, 1.705, 7.264], [7.49, 7.268, 7.02], [11.224, 2.995, 10.642], [9.074, 7.948, 11.901], [10.258, 8.445, 6.481], [5.185, 12.326, 2.575], [13.22, 0.715, 13.343], [5.436, 9.823, 5.307], [2.772, 6.242, 12.424]], "S": [[6.719, 11.652, 5.708], [7.223, 11.262, 2.075], [3.227, 4.098, 3.656], [5.977, 1.68, 2.857], [8.567, 9.25, 7.677], [4.998, 1.807, 13.164], [2.268, 4.756, 0.198], [12.213, 12.958, 12.093], [9.348, 0.876, 0.422], [10.39, 11.191, 0.81], [2.393, 1.015, 2.069], [5.081, 6.729, 1.9], [12.8, 0.202, 1.665], [4.312, 12.223, 0.394], [7.201, 4.938, 3.91], [9.505, 6.386, 6.176], [6.916, 8.227, 4.685], [12.154, 8.182, 7.66]], "Te": [[2.858, 8.686, 13.281], [0.369, 11.024, 1.437], [12.314, 3.132, 13.008], [10.145, 10.027, 10.718], [7.897, 4.154, 0.168], [13.103, 4.416, 6.254], [8.705, 3.321, 6.913], [7.604, 0.833, 6.627], [0.796, 10.179, 5.288], [5.333, 4.323, 7.308], [2.058, 7.809, 5.976], [12.649, 1.581, 8.934], [1.71, 0.441, 12.186], [1.722, 12.86, 8.269], [5.48, 8.497, 10.761], [7.471, 11.412, 9.81], [7.036, 12.535, 12.226], [3.784, 10.167, 3.36], [1.784, 3.625, 9.77], [3.377, 0.69, 5.721], [0.84, 8.308, 1.292], [11.194, 5.477, 9.778], [4.997, 5.781, 11.147], [10.749, 13.416, 8.85], [6.928, 8.681, 13.161], [4.78, 1.05, 9.744], [0.429, 10.772, 9.588], [13.305, 6.196, 4.126], [11.291, 11.983, 6.54], [4.154, 8.981, 7.451], [8.518, 5.968, 10.218], [4.416, 12.254, 8.995], [8.764, 2.165, 10.726], [8.874, 8.02, 1.889], [11.197, 4.953, 2.787], [2.518, 4.564, 7.268], [0.791, 6.027, 10.732], [10.436, 9.823, 4.231], [10.733, 7.147, 13.819], [9.598, 13.74, 3.905], [12.625, 9.028, 11.807], [10.93, 3.083, 4.946]]}}, "structure_relaxed_by_dft": {"cubic_cell_side_angstrom": 13.842, "positions_angstrom": {"Ge": [[5.499, 3.033, 0.67], [10.488, 13.36, 1.728], [3.725, 1.904, 3.261], [5.15, 6.224, 4.428], [3.916, 4.775, 1.415], [3.406, 0.229, 0.117], [7.162, 5.717, 1.983], [9.592, 0.207, 12.23], [8.316, 11.415, 4.081], [12.293, 11.219, 13.694], [12.972, 10.297, 7.3], [5.333, 1.696, 6.961], [7.48, 7.151, 7.002], [11.524, 3.23, 10.831], [8.996, 7.69, 12.009], [10.205, 8.393, 6.483], [5.31, 12.296, 2.658], [13.205, 0.667, 13.483], [5.413, 9.78, 5.213], [3.01, 6.598, 12.158]], "S": [[6.765, 11.541, 5.703], [7.332, 11.055, 2.164], [3.005, 4.045, 3.359], [5.769, 1.686, 2.428], [8.54, 9.125, 7.72], [4.502, 1.894, 12.89], [2.246, 5.276, 0.021], [11.923, 13.084, 12.211], [9.45, 1.023, 0.481], [10.326, 11.265, 0.91], [2.236, 0.903, 1.896], [5.049, 6.696, 1.833], [12.702, 0.122, 1.814], [4.53, 12.197, 0.371], [6.87, 4.728, 3.923], [9.48, 6.378, 5.974], [6.803, 8.081, 4.714], [12.16, 8.201, 7.544]], "Te": [[3.168, 9.092, 12.847], [0.434, 11.206, 1.546], [12.755, 3.19, 13.161], [10.369, 9.535, 10.687], [7.703, 4.175, 13.83], [13.079, 4.355, 6.793], [8.839, 3.295, 6.932], [7.812, 0.753, 7.099], [0.765, 10.182, 5.269], [5.39, 4.308, 7.124], [2.055, 8.008, 6.261], [12.962, 1.72, 9.131], [1.497, 13.608, 12.25], [1.348, 13.135, 8.018], [5.85, 8.77, 10.575], [6.947, 11.697, 9.876], [7.429, 12.633, 12.372], [3.822, 10.058, 3.251], [1.841, 3.812, 9.81], [3.515, 0.543, 5.431], [1.133, 8.648, 0.912], [11.381, 5.791, 10.314], [5.041, 5.912, 10.701], [10.814, 13.724, 8.805], [6.891, 8.693, 13.14], [4.579, 1.342, 9.421], [0.259, 11.085, 9.491], [12.959, 5.948, 4.441], [11.236, 12.147, 6.552], [4.21, 9.219, 7.479], [8.487, 5.805, 10.214], [4.032, 12.526, 9.094], [9.056, 2.409, 10.924], [8.951, 7.593, 2.01], [11.966, 3.74, 3.127], [2.527, 4.171, 7.165], [0.904, 6.31, 10.534], [10.54, 9.932, 4.326], [10.42, 6.444, 13.839], [9.248, 0.07, 3.971], [12.582, 9.105, 12.243], [11.354, 2.516, 5.629]]}}, "run_times": ["a learned potential's quench at 0.5 K/ps in LAMMPS, 4 melts to a run, 4 runs (400 atoms): 4,042 to 4,104 s each on 4 vCPUs (Intel Xeon).", "a learned potential's quench of 6 small cells in LAMMPS (80 atoms): 287 s on 4 vCPUs (AMD EPYC).", "r²SCAN-D3 relaxation, 6 runs (80 atoms): 80 to 617 s each on 16 vCPUs (AMD EPYC).", "r²SCAN-D3 single point, 6 runs (80 atoms): 7 to 17 s each on 16 vCPUs (AMD EPYC, Intel Xeon).", "HSE06 single point, 6 runs (80 atoms): 27 to 40 s each on 16 vCPUs (AMD EPYC)."]}